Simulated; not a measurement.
{"film": "amorphous Ga–Zn oxide (Ga:Zn = 1:2)", "defect": "one F in place of an O", "series": "F atoms in place of O in amorphous Ga–Zn oxide (Ga:Zn = 1:2), from site to site", "method": "Plane-wave PAW DFT in our DFT code, at the one k-point (¼, ¼, ¼) and at the film's own fixed lattice. r²SCAN found the structures, with the middle of a smooth cutoff at 330 eV in the searches and then at 540 eV. HSE06, DD-PBE0 and HISS are single points at those structures, at 510 eV. DD-PBE0 has 1/ε∞ = 0.302 of exact exchange, by the film's calculated ε∞, and HISS is a double range-separated hybrid. An even number of electrons was relaxed without spin, and then tested for a lower magnetic state in r²SCAN, but not in the hybrids. \"HSE06, relaxed\" is no single point, but has each structure converged again in HSE06. At each charge DFT relaxed starting structures about the site. Where a first round of those gave a form of the wanted sort, with an even number of electrons, a learned potential proposed more. The lowest form of that sort was taken, which needn't be the lowest in the cell. Where hops were searched, it then settled, step by step, into any lower minimum that it reaches with its charge kept, either over less than 0.2 eV or, if that minimum is no hop away, by a way no higher than its lowest hop. The film wasn't annealed about it. At +1 it's the ion F⁻ at the chosen O's site, or within 2.5 Å of it. At −1, r²SCAN searched for a form that traps two further electrons on metals, of which one lies within 4.2 Å of that site or of the ion. Where there is none, or the level (+1/−1) lies over the conduction edge, it's a shallow donor as far as this search shows, and any such trap is at most metastable. Its starts had the ion at or beside its site, so that form and level are for an ion that has had no time to diffuse away. Parting into a neutral vacancy and a distant ion is often lower, and is estimated apart, where both were calculated. That adds the vacancy's formation energy to that of the added ion that is its cell's lowest in r²SCAN, with no interaction or barrier. Charge 0 wasn't searched, since all three traps of one electron that we tested gave it to the band in a larger cell. A hop moves the defect by over 1.5 Å, or changes which anions are bonded to each other. It keeps its charge all the way, and in r²SCAN has a barrier back of at least 0.15 eV. Ways on which the charge leaves for a band weren't aimed at, and don't count. A move of under 2.5 Å counts only if the ion both loses a metal and gains one. Changing places with an O was hardly searched. A hop may only cross the void that it's in, and leaving that can take several times as much, so the lowest doesn't show how mobile it is. Its hops were aimed at places between the film's atoms. Most leave its own site vacant, though an O may move in. Those by way of a second vacancy, which may be far lower, weren't searched. A hop's barrier is r²SCAN's highest saddle over the start, with no zero-point energy or correction for images. Where it has several, those within 0.1 eV of that one were tested too, and some lower ones, as where its prefactor is large. Its rate adds the waiting time over any of them that lengthens the wait by a quarter or more in some method. An untested one may still be the slowest. A rate is along that one way, and counts no time in any minimum but the start. A hop's end may fall further. A single hop may be undone, so these aren't the activation energies of diffusion. Climbing-image nudged elastic bands (NEBs) ran towards the likeliest neighbouring minima. A saddle was sought at each hump, and any that converged was relaxed down both sides, until saddles, or NEBs with no hump, joined the two ends, or a few rounds had run. The lowest hops found are given, with each sort of end in turn. Rates are from harmonic transition-state theory with quantum modes and no thermal expansion, times Skodje and Truhlar's tunnelling factor for a parabolic barrier. A prefactor is one saddle's rate divided by exp(−barrier/kT), so it includes the zero-point energy, which the barrier leaves out. Every method's rate has r²SCAN's prefactor, in which any other mode within 15 cm⁻¹ of zero counts as 15. The modes are the whole cell's, at the lower cutoff. Structures and charges are r²SCAN's. A way that was still unjoined after a few rounds of NEBs was dropped, unless those put it under every joined hop, in which case more were run. In, Ga and Zn count as bonded to O, F or N within 2.65, 2.35 and 2.5 Å, and to Cl within 0.35 more. Two anions are bonded within 2.1 Å, or 2.3 with Cl. A metal's count of O leaves out an added O₂. Its bond to O is broken or made if it passes that length by 0.15 Å on both sides.", "film's_making": "The film is modelled by 7 cubic, periodic and stoichiometric cells of 156 atoms, with no surface and no hydrogen of their own. A learned potential cooled each from a melt, at 30 K/ps from 1,900 to 700 K, at no pressure. Most compositions were cooled more slowly, but those like this one then tend to crystallise. 1 more of this film's cells was dropped for beginning to crystallise. r²SCAN relaxed the cells to zero pressure, though a cube keeps a shear stress of about 1 GPa, and aged them: it put a vacancy (neutral, and +2) or a proton at each O, or a hydride beside each metal atom, relaxed, undid that and relaxed again, and kept any form that was over 0.04 eV lower with no O–O or metal–metal bond. A wider search can still find lower ones. A sputtered or ALD film isn't made so, and its structure may differ.", "known_errors": "At 14 sites of seven such defects in two compositions, r²SCAN's search was repeated with about twice the starts and paths. Two, of F and Cl in an O's place, found lower starts and hadn't ended. Of the others' 14 lowest barriers, eight stayed within 0.05 eV, and six fell, by 3 to 23%, so a lower hop is often missed. Converged again in cells four times as large, in r²SCAN at the lower cutoff, 13 barriers moved by 0.06 eV (root mean square; 4% of their mean), and one of them by about 20%. Another, which moves 26 atoms, didn't converge there. At the same structures, 94 r²SCAN barriers, none of them O₂'s, differed in VASP by 0.05 eV (root mean square; 4% of their mean), and the oxide ion's by 9%. Against the RPA at the same structures, 131 barriers of F, Cl, N₂ and the oxide ion differed by 8% in r²SCAN, 4% in HSE06, 5% in DD-PBE0 and 14% in HISS (root mean squares, over their mean of 1.3 eV). These defects' prefactors weren't tested, and nor was the harmonic approximation.", "lab_check": "We know of no measured barrier or rate that is surely this defect's, so these values are unchecked.", "cell": {"atoms": "Ga24 Zn48 O84", "side_Å": 12.61, "film's_density_g/cm³": 5.14}, "site": "cell 3, site 113 (GaZn3), an O that was chosen at random, apart from its cell's others", "charges": [{"charge": "+1", "start": {"it_is": "a fluoride ion", "its_anions": [{"atom": "F", "its_metals_(and_how_many_O_each_has)": "Zn at 1.97 Å (3 O), Zn at 2.06 Å (3 O), Zn at 2.11 Å (3 O)", "Bader_charge_e": -0.79}]}, "search": "18 relaxations at neighbouring places, 11 NEBs and 9 saddles, some of which may be the same", "hops": [{"hop": "F moves to another place", "its_move_Å": 4.4, "its_metals": {"kept": "Zn", "lost": "Zn2", "gained": "Ga"}, "from_its_site_at_the_start_and_the_end_Å": [0.8, 4.8], "an_O_ends_within_1_Å_of_where_it_was": false, "saddles_on_the_way": 2, "film's_change": {"furthest_move": "F by 4.40 Å", "move_over_0.5_Å": "1 F, 5 Zn and 2 O", "bonds_broken": "2 Zn–O", "bonds_made": "6 Zn–O"}, "saddle": {"its_unstable_mode_moves_most": "Zn", "its_anions": [{"atom": "F", "its_metals_(and_how_many_O_each_has)": "Zn at 1.94 Å (2 O), Zn at 2.31 Å (3 O), Zn at 2.42 Å (4 O)", "Bader_charge_e": -0.8}], "atoms_within_3.5_Å_of_the_moving_F_xyz": "F 0.00 0.00 0.00; Zn -1.57 1.00 0.53; Zn -0.18 0.97 -2.09; Zn 0.21 -0.18 2.41; Zn 1.92 1.64 0.39; O 1.13 1.99 -1.31; O -1.75 -0.10 2.01; O 1.77 0.97 2.16; O -1.44 -0.24 -2.58; Zn -2.19 -1.47 -1.40; O 0.21 -2.12 2.14; Zn -1.68 -2.03 1.63; O -1.69 -2.87 -0.10; O -2.68 2.16 -0.32; Ga 1.70 -2.72 1.29; O 3.01 -1.54 0.79", "imaginary_wavenumber_cm⁻¹": 22}, "end": {"it_is": "a fluoride ion", "its_anions": [{"atom": "F", "its_metals_(and_how_many_O_each_has)": "Ga at 1.98 Å (4 O), Zn at 2.25 Å (4 O)", "Bader_charge_e": -0.81}]}, "end_over_the_start_eV": {"r²SCAN": 1.05, "HSE06": 1.19, "DD-PBE0": 1.28, "HISS": 1.48}, "barrier_eV": {"r²SCAN": 1.32, "HSE06": 1.48, "DD-PBE0": 1.55, "HISS": 1.7}, "barrier's_range_across_methods": {"eV": 0.38, "percent_of_their_mean": 25}, "zero-point_change_eV": -0.03, "rates": {"100 °C": {"prefactor_THz": 18.0, "log10_of_the_rate_per_second": {"r²SCAN": -4.5, "HSE06": -6.8, "DD-PBE0": -7.7, "HISS": -9.7}, "range_in_decades": 5.2}, "250 °C": {"prefactor_THz": 16.0, "log10_of_the_rate_per_second": {"r²SCAN": 0.5, "HSE06": -1.1, "DD-PBE0": -1.7, "HISS": -3.2}, "range_in_decades": 3.7}, "400 °C": {"prefactor_THz": 15.0, "log10_of_the_rate_per_second": {"r²SCAN": 3.3, "HSE06": 2.1, "DD-PBE0": 1.6, "HISS": 0.4}, "range_in_decades": 2.9}}, "notes": ["At the saddle, a run in relaxed HSE06 failed.", "At the end, relaxing in HSE06 led to another structure, with a move of 0.8 Å, so that has no value."]}], "barriers_of_the_other_hops_that_were_found,_in_r²SCAN_at_the_lower_cutoff_eV": [1.68, 1.76, 2.72]}], "note_on_the_runs": "A run of rough relaxations has up to four, with the time of all and the steps of the longest.", "run_times": ["rough r²SCAN relaxations of a search, in our DFT code, 5 runs (156 atoms): 667 to 1,497 s each on 4 vCPUs (AMD EPYC, Intel Xeon).", "rough r²SCAN bands, with their saddles and descents, in our DFT code, 11 runs (156 atoms): 457 to 3,068 s each on 4 vCPUs (AMD EPYC, AMD EPYC 9755, Intel Xeon).", "r²SCAN saddle search and single point, in our DFT code (156 atoms): 295 s on 8 vCPUs (AMD EPYC).", "single points in HSE06, DD-PBE0, HISS, with the search for lower states, in our DFT code, 2 runs (156 atoms): 36 s each on one H100.", "r²SCAN relaxation and single point, in our DFT code (156 atoms): 214 s on 8 vCPUs (Intel Xeon).", "HSE06 relaxation and single point, in our DFT code (156 atoms): 23 s on one H100.", "the whole cell's rough r²SCAN force constants, by finite differences, in our DFT code, 2 runs (156 atoms): 11,264 to 11,868 s each on 4 vCPUs (AMD EPYC)."]}